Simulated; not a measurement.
{"formula": "RbK3P2O7", "space_group": "C222_1", "property": "relaxed structure and formation energy", "method": {"name": "r²SCAN", "program": "dft", "known_error": "On oxides and halides in our tests, it missed measured formation enthalpies by 0.07 eV per atom and volumes by 1% on average. Its competing phases and elements may have used any of our builds. Put on one zero, their energies agreed within 0.13 meV per atom in nine of ten, but about one magnetic run in fifty ended in another state."}, "notes": ["A learned potential took the relaxation's first steps, and DFT finished it. No distortion of lower symmetry was looked for, except any that an order of spins or orbitals brings, so the crystal may be unstable against one.", "The hull is built from a list of measured and predicted phases of these elements, in the same method. Most of those were relaxed by a learned potential and then loosely by DFT, which in a few left the potential's cell as it was.", "A label such as K1 counts that element's sites, in the structure's order.", "The formation energy is relative to bcc Rb, bcc K, black P (measured enthalpies usually start from red P or else from white P, which lies higher) and O₂ molecules.", "Our list of phases has no other structure of this formula, so none was compared.", "The gap in r²SCAN is typically 20 to 30% too narrow, by our tests."], "values": {"formation_energy_eV_per_atom": -2.44, "energy_above_hull_meV_per_atom": 0, "cohesive_energy_eV_per_atom": 4.74, "band_gap_eV": 4.89, "gap_is_direct": true, "least_direct_gap_eV": 4.89, "density_g_per_cm3": 2.8, "volume_Å3_per_atom": 17.2, "magnetic_order": "none", "dimensions_of_bonding": 3, "is_polar": false, "nearest_neighbours_Å": {"P–O": 1.51, "K–O": 2.61, "Rb–O": 2.76}, "neighbours": {"Rb": "8 O at 2.76 to 3.14 Å", "K1": "6 O (2 at 2.61, 2 at 2.70 and 2 at 2.75 Å) [KO₆ octahedron, angles 84 to 106°]", "K2": "7 O at 2.69 to 3.37 Å [1 more O at 3.56 Å]", "P": "4 O at 1.51 to 1.64 Å", "O1": "2 P at 1.64 Å (141° apart) and 2 Rb at 3.14 Å", "O2": "1 P at 1.51 Å, 2 K at 2.75 Å and 1 Rb at 2.76 Å", "O3": "1 P at 1.52 Å, 4 K at 2.61 to 3.20 Å and 1 Rb at 2.92 Å", "O4": "1 P at 1.53 Å, 4 K (3 at 2.69 to 2.95 and 1 at 3.37 Å) and 1 Rb at 2.97 Å"}, "shortest_distances_of_other_pairs_Å": {"K–P": 3.27, "K–K": 3.51, "Rb–K": 3.63}, "lowest_mixture_of_other_formulas": [{"formula": "K4P2O7", "space_group": "C2", "share_of_atoms": 0.75, "formation_energy_eV_per_atom": -2.448, "structure_is_by_analogy": true}, {"formula": "Rb4P2O7", "space_group": "P6_3/mmc", "share_of_atoms": 0.25, "formation_energy_eV_per_atom": -2.411, "structure_is_by_analogy": true}], "energy_above_that_mixture_meV_per_atom": -2}, "structure": {"cell": {"a": 6.026, "b": 10.297, "c": 14.41}, "sites": [["Rb", "4b", 0, 0.0449, 0.25], ["K", "4a", 0.0143, 0, 0], ["K", "8c", 0.0007, 0.3528, 0.0827], ["P", "8c", 0.0126, 0.3165, 0.8573], ["O", "4b", 0, 0.6299, 0.25], ["O", "8c", 0.0709, 0.1735, 0.8567], ["O", "8c", 0.1929, 0.3998, 0.9017], ["O", "8c", 0.2146, 0.3464, 0.6012]], "relaxed_in": "r²SCAN", "before_relaxation": {"source": "a guess, made by putting other elements into another crystal's structure, and relaxing or resizing it with learned potentials", "space_group": "C222_1", "cell": {"a": 6.06, "b": 10.339, "c": 14.429}, "sites": [["Rb", "4b", 0, 0.0407, 0.25], ["K", "4a", 0.0124, 0, 0], ["K", "8c", 0, 0.3501, 0.083], ["P", "8c", 0.0096, 0.3187, 0.8576], ["O", "4b", 0, 0.6288, 0.25], ["O", "8c", 0.0609, 0.1754, 0.8589], ["O", "8c", 0.1923, 0.3998, 0.9014], ["O", "8c", 0.216, 0.352, 0.6017]]}}, "notes_on_the_results": {"notes": ["Through its 4 O, P shares a corner with 1 P (P–O–P 141°). That count leaves out Rb and K.", "The relaxed crystal is itself among the listed phases, one built by analogy with a form of K₃LiP₂O₇.", "No moments survive from a start with parallel spins.", "The band gap is direct, at Γ."]}, "run_times": {"relaxation_and_ground_state": ["The learned potential PET-MAD, first guess at the structure, which DFT may not use (26 atoms): 11 s on 4 vCPUs (Intel Xeon).", "r²SCAN single point (26 atoms, 24 k-points, spin-polarised): 40 s on 4 vCPUs (Intel Xeon).", "r²SCAN single point (26 atoms, 96 k-points): 11 s on 16 vCPUs (AMD EPYC).", "r²SCAN relaxation (26 atoms, 24 k-points, 5 steps): 7 s on 16 vCPUs (AMD EPYC).", "r²SCAN single point with band energies (26 atoms, 24 k-points, bands at 66 k-points): 14 s on 16 vCPUs (AMD EPYC).", "r²SCAN single point with band energies (26 atoms, 24 k-points, bands at 5 k-points): 27 s on 4 vCPUs (Intel Xeon).", "Together these used 14 vCPU-minutes."]}}